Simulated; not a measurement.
{"material": "P4/nmm WO₃(001) on R-3m Bi₂Te₃(0001)", "family": "junctions of semiconductors and insulators", "design": {"substrate": "Bi2Te3", "film": "WO3", "fit": 1}, "method": "One abrupt interface between two stoichiometric slabs in vacuum, at 0 K, with the film strained to the substrate. Indices are on the axes of each space group's standard setting. Each crystal was relaxed beforehand in r²SCAN+rVV10 in VASP. The learned potential PET-MAD ranked its faces and endings, and with D3 chose the arrangement, and but for magnetic metals and some other magnets set the film's thinning and inner displacements and each slab's far face, which DFT holds as they are. r²SCAN+rVV10 in our DFT code (PAW, 480 eV, dipole correction) relaxed up to 6 Å on each side of the interface, and the same atoms of each slab alone, for up to three pairs of endings. The values are those of the pair with the highest work of separation less the cost of its two cuts, which is the potential's less what the bare slabs gain in DFT. Band edges are those of the unstrained bulk crystals in HSE06, plus any spin–orbit shift, lined up by the atoms' potentials in each slab's middle, and followed to the interface along any field there. The spin–orbit shifts of Bi₂Te₃ are HSE06's own, on that build. They're how far the whole zone's edges move, against the mean potential, when the coupling is turned on. The spin–orbit shifts of WO₃ are from r²SCAN in VASP.", "check_against_measurements": {"summary": "The valence offsets were compared with published measurements on 103 pairs, whatever face was measured, and the conduction offsets on 40, many of them derived from measured gaps. They were 0.91 and 0.93 eV off (root mean square). Half of the valence offsets were within 0.38 eV, but 19 missed by over 1 eV, and the worst by 3.9 eV. Sorted afterwards, those with a face that is said to be made neutral by a partly filled plane, or with a warning of a field, did no better than predicting no change, and those with a gap of over 6 eV were about 1.2 eV off. The work and the dipole are unchecked. About a fifth of the library was added after this comparison: most of its magnets, ordered alloys and semimetals, every crystal of over 24 atoms, and those with Pr, Nd or a noble gas.", "properties": {"valence offset": {"bar": "missed, with a mean error in a change of 0.92 eV, against a bar of 0.35 and 1.76 for predicting no change", "least_change_taken_as_resolved": "0.95 eV"}, "conduction offset": {"bar": "missed, with a mean error in a change of 0.70 eV, against a bar of 0.35 and 1.42 for predicting no change", "least_change_taken_as_resolved": "0.95 eV"}}}, "known_limit": "Our DFT code often warns that a k-mesh, which is shifted off Γ, lacks the crystal's symmetry. For 107 bulk crystals with that warning, the HSE06 gaps were within 0.1 eV of VASP's. Its effect on the slabs is untested.", "warnings": ["Nothing tests how far the two crystals would react in time, or whether this interface could be grown. Other faces, endings or oxygen contents can give very different values."], "caution": "Some of these results are doubtful; see the notes after them.", "substrate": {"formula": "Bi2Te3", "space_group": "R-3m", "lattice_lengths_A": [4.393, 4.393, 31.582], "face": "(0001)", "cells_in_the_ending": 1, "outer_planes_before_relaxing": "Te, Bi at 1.7 Å", "on_the_relaxed_bare_face": "each element's outermost atom lies at a depth of 0.0 Å for Te and 1.7 Å for Bi", "hse06_gap_eV": 0.08, "r2scan_rvv10_gap_without_spin_orbit_coupling_eV": 0.72, "spin_orbit_coupling_included": true, "bare_ionisation_energy_eV": 5.3, "bare_electron_affinity_eV": 5.22}, "film": {"formula": "WO3", "space_group": "P4/nmm", "lattice_lengths_A": [5.302, 5.302, 3.92], "face": "(001)", "cells_in_the_ending": 1, "outer_planes_before_relaxing": "O, WO₄ at 2.0 Å, W at 2.3 Å (the cut goes through a plane of O₂, and leaves it partly filled, with O)", "on_the_relaxed_bare_face": "each element's outermost atom lies at a depth of 0.0 Å for O and 1.7 Å for W", "note": "The lattice lengths are the unstrained crystal's, and the bare levels the strained film's.", "hse06_gap_eV": 1.66, "r2scan_rvv10_gap_without_spin_orbit_coupling_eV": 0.94, "spin_orbit_coupling_included": true, "bare_ionisation_energy_eV": 8.72, "bare_electron_affinity_eV": 7.05}, "fit": "3 cells of WO₃(001) on 5 of Bi₂Te₃(0001), with [110] along [10-10], in 83.6 Å² and 219 atoms; the film is strained by +1.5% and −2.4% in the plane and +0.5% along its normal", "values": {"valence_offset_eV": -2.4, "conduction_offset_eV": -0.82, "work_of_separation_J_per_m2": 0.21, "shortest_distance_across_A": 3.07, "interface_dipole_eV": 1.02, "alignment": "a broken gap (type III), with the lower conduction edge in WO₃ and the higher valence edge in Bi₂Te₃"}, "standard_errors": {"valence_offset_eV": 0.2, "conduction_offset_eV": 0.2, "interface_dipole_eV": 0.2}, "definitions": {"valence_offset_eV": "The film's valence edge less the substrate's.", "conduction_offset_eV": "The film's conduction edge less the substrate's.", "work_of_separation_J_per_m2": "The energy to part the interface into two relaxed slabs, with the film still strained.", "shortest_distance_across_A": "The shortest distance between an atom of the substrate and one of the film.", "interface_dipole_eV": "How far joining raises the film's levels against the substrate's, from where a common vacuum level puts them.", "standard_errors": "Rough allowances for tied endings, a field in a slab, charge in r²SCAN's bands or a semimetal's gap on the k-mesh. They aren't statistical, and leave out the method's own error."}, "search": ["the learned potential PET-MAD, with D3's dispersion, relaxed 32 placings, and has a work of separation of 0.27 J/m² for this one", "Bi₂Te₃ ends, before relaxing and in one cell of its face, in Te, Bi at 1.7 Å", "WO₃ ends, before relaxing and in one cell of its face, in O, WO₄ at 2.0 Å, W at 2.3 Å (the cut goes through a plane of O₂, and leaves it partly filled, with O)"], "other_endings": [], "bonding": "shortest distance across 3.07 Å (O–Te, the film's atom first); contacts within 1.17 times their covalent radii and 0.7 Å of both atoms' shortest: none", "structure": {"cell_A": [[0.0, 7.609, 0.0], [-10.983, -3.805, 0.0], [0.0, 0.0, 69.12]], "symbols": "Te Bi Te Bi Te Te Bi Te Bi Te Te Bi Te Bi Te Te Bi Te Bi Te Te Bi Te Bi Te Te Bi Te Bi Te Te Bi Te Bi Te Te Bi Te Bi Te Te Bi Te Bi Te Te Bi Te Bi Te Te Bi Te Bi Te Te Bi Te Bi Te Te Bi Te Bi Te Te Bi Te Bi Te Te Bi Te Bi Te O W O O O O W O O W O O O O W O O W O O O O W O O W O O O O W O O W O O O O W O O W O O O O W O O W O O O O W O O W O O O O W O O W O O O O W O O W O O O O W O O W O O O O W O O W O O O O W O O W O O O O W O O W O O O O W O O W O O O O W O O W O O O O W O O W O O O O W O O W O O O O W O", "substrate_atoms": 75, "positions_from_the_learned_potential_A": [[-8.78, 0.0, 7.2], [-6.58, 1.27, 8.9], [-8.78, 2.54, 10.97], [-8.79, 0.0, 13.0], [-6.59, 1.27, 14.72], [-8.79, 2.54, 17.74], [-6.59, 3.8, 19.46], [-6.59, 1.27, 21.49], [-8.79, 2.54, 23.53], [-6.59, 3.8, 25.25], [-6.59, 1.27, 28.26], [-8.79, 2.54, 29.98], [-8.79, -0.02, 32.03], [-6.57, 1.22, 34.1], [-8.76, 2.45, 35.77], [-4.39, 0.0, 7.2], [-2.19, 1.27, 8.9], [-4.39, 2.54, 10.97], [-4.39, 0.0, 13.0], [-2.2, 1.27, 14.72], [-4.39, 2.54, 17.74], [-2.2, 3.8, 19.46], [-2.2, 1.27, 21.49], [-4.39, 2.54, 23.53], [-2.2, 3.8, 25.25], [-2.2, 1.27, 28.26], [-4.39, 2.54, 29.98], [-4.38, 0.01, 31.98], [-2.2, 1.29, 34.05], [-4.38, 2.57, 35.76], [-6.58, 3.81, 7.2], [-4.39, 5.08, 8.9], [-6.59, -1.26, 10.97], [-6.59, 3.8, 13.0], [-4.39, 5.07, 14.72], [-6.59, -1.27, 17.74], [-4.39, -0.0, 19.46], [-4.39, 5.07, 21.49], [-6.59, -1.27, 23.53], [-4.39, -0.0, 25.25], [-4.39, 5.07, 28.26], [-6.59, -1.27, 29.98], [-6.59, 3.79, 32.03], [-4.39, 5.07, 34.07], [-6.61, -1.35, 35.77], [-10.98, -3.8, 7.2], [-8.78, -2.53, 8.9], [-10.98, -1.26, 10.97], [-10.98, -3.8, 13.0], [-8.79, -2.54, 14.72], [-10.98, -1.27, 17.74], [-8.79, -0.0, 19.46], [-8.79, -2.54, 21.49], [-10.98, -1.27, 23.53], [-8.79, -0.0, 25.25], [-8.79, -2.54, 28.26], [-0.0, 2.54, 29.98], [-0.01, -0.0, 31.98], [-8.81, -2.58, 34.11], [-0.02, 2.55, 35.78], [-2.19, 3.81, 7.2], [-10.98, 1.27, 8.9], [-2.19, 6.34, 10.97], [-2.2, 3.8, 13.0], [-0.0, 5.07, 14.72], [-2.2, 6.34, 17.74], [-0.0, 7.61, 19.46], [-0.0, 5.07, 21.49], [-2.2, 6.34, 23.53], [-0.0, 7.61, 25.25], [-10.98, 1.27, 28.26], [-2.2, 6.34, 29.98], [-2.2, 3.84, 31.97], [-0.01, 5.06, 34.08], [-2.2, 6.43, 35.74], [-2.16, 0.63, 61.92], [-2.16, 0.54, 60.24], [-5.79, 2.53, 59.95], [-4.04, 0.68, 60.0], [-2.19, 2.59, 59.88], [-3.94, 4.55, 59.99], [-5.83, 0.55, 59.5], [-2.16, 0.62, 57.9], [-5.82, 0.62, 57.78], [-2.16, 0.5, 56.15], [-5.81, 2.55, 55.91], [-4.0, 0.71, 55.88], [-2.18, 2.54, 55.84], [-3.99, 4.53, 55.88], [-5.83, 0.5, 55.6], [-2.16, 0.61, 53.97], [-5.82, 0.61, 53.85], [-2.16, 0.5, 52.22], [-5.81, 2.55, 51.97], [-4.0, 0.71, 51.94], [-2.18, 2.54, 51.91], [-3.99, 4.53, 51.94], [-5.83, 0.5, 51.66], [-2.16, 0.61, 50.03], [-5.82, 0.61, 49.91], [-2.16, 0.5, 48.28], [-5.81, 2.55, 48.03], [-4.0, 0.71, 48.0], [-2.18, 2.54, 47.97], [-3.99, 4.53, 48.0], [-5.83, 0.5, 47.72], [-2.16, 0.61, 46.09], [-5.82, 0.61, 45.97], [-2.16, 0.5, 44.34], [-5.81, 2.55, 44.09], [-4.0, 0.71, 44.06], [-2.18, 2.54, 44.03], [-3.99, 4.53, 44.06], [-5.83, 0.5, 43.73], [-2.16, 0.52, 42.06], [-5.82, 0.62, 41.97], [-2.15, 0.46, 40.35], [-5.66, 2.63, 39.97], [-3.95, 0.48, 39.87], [-2.31, 2.45, 39.98], [-4.03, 4.59, 39.88], [-5.81, 0.83, 39.69], [-5.85, 0.79, 37.98], [-9.48, 0.63, 61.92], [-9.48, 0.54, 60.24], [-2.13, 6.34, 59.95], [-0.38, 4.49, 60.0], [-9.51, 2.59, 59.88], [-0.28, 0.74, 59.99], [-2.16, 4.36, 59.5], [-9.49, 0.62, 57.9], [-2.16, 4.43, 57.78], [-9.49, 0.5, 56.15], [-2.15, 6.35, 55.91], [-0.33, 4.51, 55.88], [-9.5, 2.54, 55.84], [-0.33, 0.73, 55.88], [-2.17, 4.31, 55.6], [-9.49, 0.61, 53.97], [-2.16, 4.42, 53.85], [-9.49, 0.5, 52.22], [-2.15, 6.35, 51.97], [-0.33, 4.51, 51.94], [-9.5, 2.54, 51.91], [-0.33, 0.73, 51.94], [-2.17, 4.31, 51.66], [-9.49, 0.61, 50.03], [-2.16, 4.42, 49.91], [-9.49, 0.5, 48.28], [-2.15, 6.35, 48.03], [-0.33, 4.51, 48.0], [-9.5, 2.54, 47.97], [-0.33, 0.73, 48.0], [-2.17, 4.31, 47.72], [-9.49, 0.61, 46.09], [-2.16, 4.42, 45.97], [-9.49, 0.5, 44.34], [-2.15, 6.35, 44.09], [-0.33, 4.51, 44.06], [-9.5, 2.54, 44.03], [-0.33, 0.73, 44.06], [-2.17, 4.3, 43.73], [-9.51, 0.64, 42.07], [-2.16, 4.4, 41.97], [-9.48, 0.5, 40.36], [-2.01, 6.31, 39.93], [-0.28, 4.28, 39.86], [-9.64, 2.48, 39.86], [-0.38, 0.79, 39.88], [-2.17, 4.24, 39.66], [-2.18, 4.25, 37.96], [-5.82, 4.43, 61.92], [-5.82, 4.34, 60.24], [-9.45, -1.27, 59.95], [-7.7, 4.49, 60.0], [-5.85, -1.21, 59.88], [-7.6, 0.74, 59.99], [-9.49, -3.25, 59.5], [-5.82, 4.42, 57.9], [-9.49, -3.18, 57.78], [-5.83, 4.31, 56.15], [-9.47, -1.26, 55.91], [-7.66, 4.51, 55.88], [-5.84, -1.26, 55.84], [-7.65, 0.73, 55.88], [-9.49, 4.31, 55.6], [-5.82, 4.42, 53.97], [-9.48, -3.19, 53.85], [-5.83, 4.31, 52.22], [-9.47, -1.26, 51.97], [-7.66, 4.51, 51.94], [-5.84, -1.26, 51.91], [-7.65, 0.73, 51.94], [-9.49, 4.31, 51.66], [-5.82, 4.42, 50.03], [-9.48, -3.19, 49.91], [-5.83, 4.31, 48.28], [-9.47, -1.26, 48.03], [-7.66, 4.51, 48.0], [-5.84, -1.26, 47.97], [-7.65, 0.73, 48.0], [-9.49, 4.31, 47.72], [-5.82, 4.42, 46.09], [-9.48, -3.19, 45.97], [-5.83, 4.31, 44.34], [-9.47, -1.26, 44.09], [-7.66, 4.51, 44.06], [-5.84, -1.26, 44.03], [-7.65, 0.73, 44.06], [-9.49, 4.3, 43.73], [-5.81, 4.55, 42.08], [-9.5, -3.23, 41.97], [-5.83, 4.62, 40.37], [-9.32, -1.27, 40.05], [-7.6, 4.27, 39.93], [-5.98, -1.24, 39.95], [-7.7, 0.83, 39.92], [-9.49, 4.29, 39.69], [-9.45, -3.12, 37.99]], "relaxed_positions_A": [[-8.78, 0.0, 7.2], [-6.58, 1.27, 8.9], [-8.78, 2.54, 10.97], [-8.79, 0.0, 13.0], [-6.59, 1.27, 14.72], [-8.79, 2.54, 17.74], [-6.59, 3.8, 19.46], [-6.59, 1.27, 21.49], [-8.79, 2.54, 23.53], [-6.59, 3.8, 25.25], [-6.59, 1.27, 28.26], [-8.79, 2.54, 29.98], [-8.79, -0.03, 32.04], [-6.57, 1.21, 34.1], [-8.76, 2.43, 35.77], [-4.39, 0.0, 7.2], [-2.19, 1.27, 8.9], [-4.39, 2.54, 10.97], [-4.39, 0.0, 13.0], [-2.2, 1.27, 14.72], [-4.39, 2.54, 17.74], [-2.2, 3.8, 19.46], [-2.2, 1.27, 21.49], [-4.39, 2.54, 23.53], [-2.2, 3.8, 25.25], [-2.2, 1.27, 28.26], [-4.39, 2.54, 29.98], [-4.38, -0.0, 31.99], [-2.19, 1.28, 34.04], [-4.37, 2.55, 35.77], [-6.58, 3.81, 7.2], [-4.39, 5.08, 8.9], [-6.59, -1.26, 10.97], [-6.59, 3.8, 13.0], [-4.39, 5.07, 14.72], [-6.59, -1.27, 17.74], [-4.39, 0.0, 19.46], [-4.39, 5.07, 21.49], [-6.59, -1.27, 23.53], [-4.39, 0.0, 25.25], [-4.39, 5.07, 28.26], [-6.59, -1.27, 29.98], [-6.59, 3.78, 32.04], [-4.39, 5.05, 34.07], [-6.61, -1.37, 35.78], [-10.98, -3.8, 7.2], [-8.78, -2.53, 8.9], [-10.98, -1.26, 10.97], [-10.98, -3.8, 13.0], [-8.79, -2.54, 14.72], [-10.98, -1.27, 17.74], [-8.79, 0.0, 19.46], [-8.79, -2.54, 21.49], [-10.98, -1.27, 23.53], [-8.79, 0.0, 25.25], [-8.79, -2.54, 28.26], [0.0, 2.54, 29.98], [-0.0, -0.01, 32.0], [-8.8, -2.59, 34.11], [-0.01, 2.54, 35.78], [-2.19, 3.81, 7.2], [-10.98, 1.27, 8.9], [-2.19, 6.34, 10.97], [-2.2, 3.8, 13.0], [0.0, 5.07, 14.72], [-2.2, 6.34, 17.74], [0.0, 7.61, 19.46], [0.0, 5.07, 21.49], [-2.2, 6.34, 23.53], [0.0, 7.61, 25.25], [-10.98, 1.27, 28.26], [-2.2, 6.34, 29.98], [-2.2, 3.83, 31.98], [-0.01, 5.05, 34.07], [-2.19, 6.42, 35.75], [-2.16, 0.62, 61.84], [-2.16, 0.53, 60.16], [-5.8, 2.53, 59.87], [-4.05, 0.68, 59.92], [-2.2, 2.59, 59.8], [-3.95, 4.55, 59.91], [-5.83, 0.55, 59.42], [-2.17, 0.62, 57.82], [-5.83, 0.62, 57.7], [-2.17, 0.5, 56.07], [-5.82, 2.54, 55.83], [-4.0, 0.71, 55.8], [-2.18, 2.54, 55.76], [-4.0, 4.53, 55.8], [-5.83, 0.5, 55.52], [-2.17, 0.61, 53.89], [-5.83, 0.61, 53.77], [-2.17, 0.5, 52.13], [-5.82, 2.54, 51.89], [-4.0, 0.71, 51.86], [-2.18, 2.54, 51.82], [-4.0, 4.53, 51.86], [-5.83, 0.5, 51.58], [-2.17, 0.61, 49.95], [-5.83, 0.61, 49.83], [-2.17, 0.5, 48.2], [-5.82, 2.54, 47.95], [-4.0, 0.71, 47.92], [-2.18, 2.54, 47.89], [-4.0, 4.53, 47.92], [-5.83, 0.5, 47.64], [-2.17, 0.61, 46.01], [-5.83, 0.61, 45.89], [-2.17, 0.5, 44.26], [-5.82, 2.54, 44.01], [-4.0, 0.71, 43.98], [-2.18, 2.54, 43.95], [-4.0, 4.53, 43.98], [-5.83, 0.51, 43.68], [-2.17, 0.53, 42.06], [-5.82, 0.64, 41.94], [-2.16, 0.47, 40.33], [-5.67, 2.63, 39.94], [-3.96, 0.48, 39.85], [-2.32, 2.45, 39.95], [-4.04, 4.6, 39.85], [-5.82, 0.82, 39.65], [-5.85, 0.76, 37.96], [-9.48, 0.62, 61.84], [-9.49, 0.53, 60.16], [-2.14, 6.34, 59.87], [-0.39, 4.49, 59.92], [-9.52, 2.59, 59.8], [-0.29, 0.74, 59.91], [-2.17, 4.36, 59.42], [-9.49, 0.62, 57.82], [-2.17, 4.42, 57.7], [-9.49, 0.5, 56.07], [-2.16, 6.35, 55.83], [-0.34, 4.51, 55.8], [-9.5, 2.54, 55.76], [-0.34, 0.73, 55.8], [-2.17, 4.31, 55.52], [-9.49, 0.61, 53.89], [-2.17, 4.42, 53.77], [-9.49, 0.5, 52.13], [-2.16, 6.35, 51.89], [-0.34, 4.51, 51.86], [-9.5, 2.54, 51.82], [-0.34, 0.73, 51.86], [-2.17, 4.31, 51.58], [-9.49, 0.61, 49.95], [-2.17, 4.42, 49.83], [-9.49, 0.5, 48.2], [-2.16, 6.35, 47.95], [-0.34, 4.51, 47.92], [-9.5, 2.54, 47.89], [-0.34, 0.73, 47.92], [-2.17, 4.31, 47.64], [-9.49, 0.61, 46.01], [-2.17, 4.42, 45.89], [-9.49, 0.5, 44.26], [-2.16, 6.35, 44.01], [-0.34, 4.51, 43.98], [-9.5, 2.54, 43.95], [-0.34, 0.73, 43.98], [-2.17, 4.31, 43.68], [-9.51, 0.61, 42.07], [-2.17, 4.4, 41.93], [-9.48, 0.51, 40.34], [-2.03, 6.31, 39.94], [-0.29, 4.28, 39.85], [-9.65, 2.48, 39.87], [-0.39, 0.8, 39.87], [-2.18, 4.25, 39.62], [-2.18, 4.25, 37.93], [-5.82, 4.43, 61.84], [-5.82, 4.34, 60.16], [-9.46, -1.27, 59.87], [-7.71, 4.49, 59.92], [-5.86, -1.21, 59.8], [-7.61, 0.74, 59.91], [-9.49, -3.25, 59.42], [-5.83, 4.42, 57.82], [-9.49, -3.18, 57.7], [-5.83, 4.31, 56.07], [-9.48, -1.26, 55.83], [-7.66, 4.51, 55.8], [-5.84, -1.26, 55.76], [-7.66, 0.73, 55.8], [-9.49, 4.31, 55.52], [-5.83, 4.41, 53.89], [-9.49, -3.19, 53.77], [-5.83, 4.31, 52.13], [-9.48, -1.26, 51.89], [-7.66, 4.51, 51.86], [-5.84, -1.26, 51.82], [-7.66, 0.73, 51.86], [-9.49, 4.31, 51.58], [-5.83, 4.41, 49.95], [-9.49, -3.19, 49.83], [-5.83, 4.31, 48.2], [-9.48, -1.26, 47.95], [-7.66, 4.51, 47.92], [-5.84, -1.26, 47.89], [-7.66, 0.73, 47.92], [-9.49, 4.31, 47.64], [-5.83, 4.41, 46.01], [-9.49, -3.19, 45.89], [-5.83, 4.31, 44.26], [-9.48, -1.26, 44.01], [-7.66, 4.51, 43.98], [-5.84, -1.26, 43.95], [-7.66, 0.73, 43.98], [-9.49, 4.31, 43.68], [-5.82, 4.5, 42.07], [-9.49, -3.22, 41.93], [-5.84, 4.61, 40.35], [-9.34, -1.27, 40.02], [-7.6, 4.27, 39.89], [-5.98, -1.23, 39.98], [-7.71, 0.82, 39.9], [-9.5, 4.3, 39.65], [-9.47, -3.14, 37.96]], "largest_force_eV_per_A": 0.179}, "notes_on_the_results": {"warnings": ["Spin–orbit coupling may close or invert Bi₂Te₃'s gap, so its edges may be out by a few tenths of an eV.", "The slab of WO₃ carries a field, by which its levels are put 0.14 eV lower at the interface than in its middle. The values are less sure for that.", "In the slab of WO₃, the elements' potentials have shifted from the bulk's by amounts that differ by 0.28 eV, and their mean places its edges.", "WO₃'s bare levels, and so the dipole, are those of its partly filled plane, and may be far from a real surface's. So may the line-up, where the crystals hardly bond.", "In r²SCAN's narrower gaps the two crystals' bands overlap, so charge that passes between them may make the offsets too small.", "The comparison with measurements had no search of the whole zone, and took every spin–orbit shift from r²SCAN, so it doesn't test how the edges of Bi₂Te₃ are found here."]}, "run_times": ["structure search with the learned potential PET-MAD and D3 (219 atoms): 743 s on 16 vCPUs (AMD EPYC).", "r²SCAN+rVV10 potentials and edges of a bulk crystal in our DFT code, 2 runs (5 to 8 atoms): 7 to 8 s each on 16 vCPUs (AMD EPYC, Intel Xeon).", "HSE06 band edges of a bulk crystal in our DFT code, 2 runs (5 to 8 atoms): 5 to 10 s each on 16 vCPUs (AMD EPYC).", "r²SCAN+rVV10 relaxation of a slab in our DFT code, 3 runs (75 to 219 atoms): 39 to 2,000 s each on 16 vCPUs (AMD EPYC).", "r²SCAN+rVV10 single point of a slab in our DFT code, 3 runs (75 to 219 atoms): 59 to 828 s each on 16 vCPUs (AMD EPYC, Intel Xeon).", "HSE06 band edges of Bi₂Te₃, at listed points and over the zone, in our DFT code (5 atoms): 14 s on 16 vCPUs (AMD EPYC).", "HSE06 band edges of Bi₂Te₃ over the zone, without and with spin–orbit coupling, each started from r²SCAN, in our DFT code (5 atoms): 174 s on 16 vCPUs (Intel Xeon).", "HSE06 band edges of WO₃, at listed points and over the zone, in our DFT code (8 atoms): 8 s on 16 vCPUs (AMD EPYC)."]}